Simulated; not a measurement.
{"formula": "GeAs2O7", "space_group": "P-1", "property": "band gap", "method": {"name": "HSE06, without phonons or spin–orbit coupling, but for the values that name the coupling", "program": "dft"}, "notes": ["Coordinates of k are in the reciprocal axes of the conventional cell."], "values": {"band_gap_eV": 4.75, "gap_type": "indirect", "valence_top_at": "zone-boundary point k = (0, 0.5, −0.5)", "conduction_bottom_at": "Γ", "least_direct_gap_eV": 4.8, "least_direct_gap_at": "Γ", "band_gap_with_spin_orbit_eV": 4.75}, "structure": {"cell": {"a": 4.831, "b": 7.012, "c": 7.926, "alpha": 90.84, "beta": 92.68, "gamma": 104.26}, "sites": [["Ge", "1a", 0, 0, 0], ["Ge", "1h", 0.5, 0.5, 0.5], ["As", "2i", 0.0267, 0.6346, 0.2589], ["As", "2i", 0.3987, 0.7642, 0.8084], ["O", "2i", 0.1426, 0.8384, 0.1498], ["O", "2i", 0.1501, 0.3387, 0.5699], ["O", "2i", 0.1949, 0.5398, 0.8786], ["O", "2i", 0.2091, 0.9326, 0.822], ["O", "2i", 0.311, 0.2088, 0.0619], ["O", "2i", 0.3205, 0.5535, 0.2997], ["O", "2i", 0.4425, 0.7309, 0.6022]], "relaxed_in": "r²SCAN", "starting_structure": "a guess, made by putting other elements into another crystal's structure, and relaxing or resizing it with learned potentials"}, "ground_state": {"method": "r²SCAN", "program": "dft", "energy_above_hull_meV_per_atom": 0, "band_gap_eV": 3.49, "magnetic_order": "none"}, "notes_on_the_results": {"notes": ["Spin–orbit coupling doesn't change the gap in r²SCAN on this structure, and so is taken not to change HSE06's."], "on_the_method": {"known_error": "In our tests on crystals other than halides to which it gave 4 to 6 eV, HSE06 missed 14 measured band gaps by 0.4 eV on average, nearly always too narrow, and 28 edges of absorption by as much, either way."}}, "run_times": {"this_property": ["HSE06 single point with band energies (20 atoms, 24 k-points, bands at 4 k-points): 36 s on 16 vCPUs (AMD EPYC).", "r²SCAN+SOC single point with band energies (20 atoms, 40 k-points, with a search for the band edges over many further k-points): 26 s on 16 vCPUs (AMD EPYC).", "Together these used 17 vCPU-minutes.", "Of these, the runs added for a study of the band edges with spin–orbit coupling (methods run: r²SCAN+SOC) used 6.9 vCPU-minutes.", "A calculation may also rest on runs that weren't added for it."]}}